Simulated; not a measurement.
{"series": "Pairs of Si on a site of Al with a defect on a site of As in zinc-blende AlAs, at the charge +2", "what_changes": "the partner", "about": "These values are gathered from the members' own records, and the series may have further members that aren't given here. A pair of members is compared in the methods that have both. The methods disagree on it if two put it in opposite orders, each by more than any stated margin, and it's otherwise too close to tell if one is within that margin. Signs are counted likewise. A percentage is null where the mean size is within the margin. Agreement between methods doesn't show that they're right.", "quantities": [{"quantity": "the relaxation volume with the Fermi level tied to the conduction band's edge, in Å³", "methods_and_checks": ["Plane-wave PAW DFT, from supercells' stresses, with each method on its own lattice. Against measurements, and as a share of their mean size, HSE06 missed the volumes of 12 dopants in Si, Ge, GaAs and diamond by 20% on average, the pressure shifts of 16 levels in Si, Ge, GaAs and InP by 19%, and the traceless dipoles of 6 defects in Si and diamond by 26%, with every clear sign right. Most of those levels' shifts are largely the band's own. No other host was checked, and so no oxide or nitride."], "members": [{"member": "O on a site of As", "note": "In the search this pair lay above its separated parts at every Fermi level, so it isn't bound, and would last only while they can't move.", "HSE06": -13.6, "DD-r²SCAN": -13.2, "r²SCAN": -13.2}, {"member": "Te on a site of As", "note": "In the search this pair lay above its separated parts at every Fermi level, so it isn't bound, and would last only while they can't move.", "HSE06": 1.5, "DD-r²SCAN": 2.6, "r²SCAN": 2.8}, {"member": "a vacancy of As", "note": "In the search this pair lay above its separated parts at every Fermi level, so it isn't bound, and would last only while they can't move.", "HSE06": -6.8, "DD-r²SCAN": -6.4, "r²SCAN": -6.8}], "agreement": {"margin": 0.7, "all methods": {"on_each_member's_sign": {"agree": 3, "disagree": 0}, "on_each_pair's_order": {"agree": 3, "disagree": 0}}, "DD-r²SCAN against HSE06": {"on_each_member's_sign": {"agree": 3, "disagree": 0}, "on_each_pair's_order": {"agree": 3, "disagree": 0}, "mean_difference": 0.633, "mean_absolute_difference_as_percent_of_the_mean_size": 8.7, "mean_absolute_difference_in_changes_between_members_as_percent_of_their_mean_size": 4.6}, "r²SCAN against HSE06": {"on_each_member's_sign": {"agree": 3, "disagree": 0}, "on_each_pair's_order": {"agree": 3, "disagree": 0}, "mean_difference": 0.567, "mean_absolute_difference_as_percent_of_the_mean_size": 7.8, "mean_absolute_difference_in_changes_between_members_as_percent_of_their_mean_size": 8.6}}}]}